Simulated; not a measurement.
{"formula": "MgNi7As2", "space_group": "I4/mmm", "property": "Bader charges", "method": {"name": "r²SCAN, with Bader's analysis of the density", "program": "our DFT code", "known_error": "In our tests on over 100 crystals, our DFT code's and VASP's mean charges of an element differed by 0.01 e in the median, and by about 0.3 e at most, in perchlorates, where our DFT code's match a calculation with all the electrons."}, "notes": ["Sites are numbered by element in the order of the structure's list, and are given only where an element's atoms differ by 0.05 e or more.", "A Bader charge is not an oxidation state: in a salt it's usually smaller, and in an alloy it also counts how the atoms share the space.", "Our own script averages the atoms' charges, and gives any maximum of the density on a bond between two like atoms of a non-metal or metalloid to those atoms.", "Electrons between the atoms, as in an electride, count as an atom's unless the density has a maximum there."], "values": {"mean_charges_e": {"Mg": 1.59, "Ni": -0.16, "As": -0.24}, "charges_of_unlike_sites_e": {"Ni1": -0.46, "Ni2": 0.15, "Ni3": -0.24}, "mean_basin_volumes_Å3": {"Mg": 4.9, "Ni": 13.0, "As": 15.0}}, "structure": {"cell": {"a": 3.692, "c": 18.492}, "sites": [["Mg", "2a", 0, 0, 0], ["Ni", "2b", 0, 0, 0.5], ["Ni", "4d", 0, 0.5, 0.25], ["Ni", "8g", 0, 0.5, 0.0971], ["As", "4e", 0, 0, 0.3291]], "relaxed_in": "r²SCAN", "starting_structure": "a guess, made by putting other elements into a known structure and scaling its cell"}, "ground_state": {"method": "r²SCAN", "program": "our DFT code", "energy_above_hull_meV_per_atom": 79, "magnetic_order": "none"}, "run_times": {"this_property": ["Our DFT code, r²SCAN single point with Bader charges (10 atoms, 800 k-points): 31 s on 4 vCPUs (AMD EPYC)."]}}